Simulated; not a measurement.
{"material": "amorphous Ge₃₇Te₆₃", "family": "chalcogenide glasses", "design": {"Ge": 37, "As": 0, "Sb": 0, "Si": 0, "Ga": 0, "chalcogens": {"Te": 100}}, "nominal_atomic_percent": {"Ge": 37, "Te": 63.0}, "method": "One small cell of this glass, which a learned potential quenched from the melt. r²SCAN-D3 in the DFT code relaxed the atoms without spin, in a cell whose volume the potential had set, and HSE06 was run on the result. A gap lies between a cell's highest filled and lowest empty levels at Γ. The gap without tail states leaves about four orbitals per hundred atoms out of each band. The formation energy is from the elements' crystals, with no correction. The quench is many orders of magnitude faster than any real melt's, and the glass has no hydrogen or pores, so a deposited film may be denser or lighter. This composition may crystallise or unmix when it is really melted. In tests r²SCAN-D3 lowered the potential's resting cells by 20 to 75 meV/atom, so the potential's structures are approximate.", "check_against_measurements": "None of these values has been checked against measurements.", "atoms_in_the_cell": {"Ge": 30, "Te": 51}, "shows_crystalline_order": false, "formation_energy_ev_per_atom": 0.058, "r2scan_gap_ev": 0.53, "r2scan_gap_without_tail_states_ev": 0.902, "hse06_gap_ev": 0.814, "hse06_gap_without_tail_states_ev": 1.217, "relaxation": {"converged": true, "steps": 12, "energy_change_ev": -1.77, "largest_force_left_ev_per_angstrom": 0.05}, "structure_from_the_learned_potential": {"cubic_cell_side_angstrom": 13.917, "positions_angstrom": {"Ge": [[0.052, 13.408, 10.2], [0.664, 3.074, 9.74], [4.468, 6.167, 11.184], [6.897, 6.933, 11.477], [2.361, 8.015, 8.716], [12.811, 9.109, 6.394], [11.939, 6.289, 0.771], [12.561, 6.119, 9.088], [12.275, 13.573, 11.946], [6.471, 1.272, 1.331], [4.994, 9.357, 4.484], [8.009, 1.762, 5.896], [13.195, 10.194, 2.298], [0.614, 11.609, 4.033], [1.862, 1.11, 10.804], [2.457, 0.269, 3.216], [7.356, 11.876, 7.203], [12.235, 2.354, 9.364], [1.733, 0.724, 6.95], [3.264, 0.547, 12.873], [1.143, 11.336, 12.873], [5.274, 3.216, 8.219], [10.8, 11.101, 9.249], [4.449, 9.265, 7.909], [8.636, 10.557, 5.411], [4.787, 3.599, 4.41], [7.758, 7.652, 1.003], [10.958, 8.302, 12.387], [9.767, 13.827, 3.798], [10.732, 7.958, 3.566]], "Te": [[10.578, 9.952, 1.822], [6.911, 12.294, 0.212], [5.165, 8.251, 0.452], [13.896, 0.258, 4.078], [7.838, 5.229, 13.397], [10.568, 5.495, 12.429], [10.665, 11.572, 11.914], [2.866, 8.255, 11.47], [9.627, 8.141, 5.953], [7.294, 3.719, 9.943], [12.572, 0.087, 8.056], [13.387, 7.982, 3.832], [0.548, 9.149, 0.234], [4.729, 11.634, 6.753], [10.178, 13.607, 1.234], [3.556, 0.331, 9.036], [1.004, 10.836, 6.51], [11.039, 1.914, 11.652], [3.701, 11.895, 13.105], [5.863, 3.89, 2.093], [0.201, 5.303, 11.011], [2.698, 1.847, 1.186], [3.602, 4.244, 12.749], [11.07, 4.244, 8.022], [10.112, 5.646, 2.61], [3.856, 5.66, 8.704], [11.146, 8.297, 9.663], [8.306, 9.014, 12.582], [8.994, 2.126, 0.809], [8.061, 6.26, 9.229], [10.884, 11.905, 5.176], [7.927, 0.412, 8.133], [10.437, 2.104, 5.008], [0.313, 6.841, 7.175], [8.105, 10.504, 9.299], [7.209, 10.241, 3.209], [13.659, 4.273, 1.079], [4.14, 7.248, 2.885], [4.009, 1.137, 5.192], [6.833, 4.172, 6.039], [1.901, 5.83, 0.454], [13.763, 13.291, 0.15], [1.382, 3.382, 7.244], [7.122, 0.019, 4.071], [5.318, 9.606, 10.375], [0.742, 10.936, 10.284], [7.242, 13.381, 11.634], [6.063, 7.864, 6.452], [5.625, 1.684, 12.293], [2.994, 11.651, 2.878], [2.903, 5.333, 4.813]]}}, "structure_relaxed_by_dft": {"cubic_cell_side_angstrom": 13.917, "positions_angstrom": {"Ge": [[0.064, 13.447, 10.231], [0.692, 3.111, 9.802], [4.465, 6.387, 11.19], [6.901, 7.093, 11.471], [2.061, 8.02, 8.764], [12.654, 9.128, 6.202], [12.117, 6.051, 0.625], [12.588, 6.139, 9.003], [12.225, 13.551, 11.925], [6.579, 1.408, 1.536], [5.32, 9.184, 4.634], [7.741, 1.484, 5.891], [13.25, 10.218, 2.207], [0.547, 11.734, 3.877], [1.948, 1.09, 10.702], [2.506, 0.356, 3.054], [7.336, 11.556, 6.941], [12.275, 2.352, 9.549], [1.714, 0.712, 6.841], [3.358, 0.56, 12.75], [1.205, 11.407, 12.823], [4.634, 3.172, 8.537], [10.862, 11.045, 9.272], [4.36, 9.062, 7.951], [8.714, 10.443, 5.144], [4.743, 3.863, 4.466], [7.604, 7.548, 1.126], [10.953, 8.281, 12.398], [9.864, 13.806, 3.951], [10.772, 7.826, 3.284]], "Te": [[10.654, 9.985, 1.718], [7.141, 12.49, 0.692], [5.128, 8.59, 0.549], [13.915, 0.386, 3.856], [7.79, 5.278, 13.329], [10.437, 5.45, 12.383], [10.57, 11.539, 11.92], [2.956, 8.523, 11.372], [9.518, 7.986, 5.584], [6.79, 3.793, 10.179], [12.673, 0.177, 8.065], [13.418, 8.052, 3.752], [0.786, 9.239, 0.26], [4.725, 11.316, 6.362], [10.664, 0.098, 1.498], [3.598, 0.257, 8.877], [0.93, 10.84, 6.281], [10.989, 1.908, 11.783], [3.761, 11.949, 12.928], [6.149, 4.253, 2.389], [0.317, 5.456, 10.934], [2.975, 1.906, 1.072], [3.808, 4.519, 12.867], [10.963, 4.175, 8.299], [10.296, 5.418, 2.484], [3.884, 5.973, 8.678], [10.987, 8.186, 9.599], [8.288, 9.001, 12.718], [9.167, 2.35, 1.289], [7.971, 6.165, 9.286], [10.956, 11.806, 5.276], [7.681, 13.903, 8.051], [10.233, 2.068, 5.324], [13.731, 6.698, 6.745], [8.152, 10.095, 8.967], [7.16, 10.193, 3.003], [13.759, 3.955, 0.952], [3.88, 7.587, 3.062], [3.974, 1.315, 5.057], [6.509, 3.786, 6.51], [1.991, 5.658, 0.737], [13.757, 13.297, 0.103], [1.399, 3.362, 7.322], [7.141, 13.707, 3.868], [5.484, 9.794, 10.256], [0.544, 10.91, 10.257], [7.612, 13.426, 12.032], [6.185, 7.712, 6.582], [5.772, 1.573, 12.308], [2.931, 11.743, 2.764], [2.889, 5.561, 5.049]]}}, "run_times": ["a learned potential's quench at 0.5 K/ps in LAMMPS, 4 melts to a run, 4 runs (400 atoms): 4,733 to 5,706 s each on 4 vCPUs (AMD EPYC).", "a learned potential's quench of 6 small cells in LAMMPS (81 atoms): 186 s on 4 vCPUs (AMD EPYC).", "r²SCAN-D3 relaxation, 6 runs (81 atoms): 121 to 248 s each on 16 vCPUs (AMD EPYC).", "r²SCAN-D3 single point, 6 runs (81 atoms): 9 to 16 s each on 16 vCPUs (AMD EPYC, Intel Xeon).", "HSE06 single point, 6 runs (81 atoms): 30 to 59 s each on 16 vCPUs (AMD EPYC, Intel Xeon)."]}